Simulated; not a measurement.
{"material": "amorphous Si₉₅Sc₅ oxynitride with 23% N", "family": "silicate, aluminate and oxynitride glasses", "design": {"Al": 0, "Mg": 0, "Sr": 0, "La": 0, "Y": 0, "Sc": 5, "Ta": 0, "Ti": 0, "nitrogen": 23}, "nominal_atomic_percent": {"Si": 34.28, "Sc": 1.8, "O": 49.22, "N": 14.7}, "method": "One small cell of this glass, which a learned potential quenched from the melt. r²SCAN in the DFT code relaxed the atoms without spin, in a cell whose volume the potential had set, and HSE06 was run on the result. A gap lies between a cell's highest filled and lowest empty levels at Γ, so tail and defect states count. The formation energy is from the elements' crystals and O₂ and N₂ molecules, with no correction. The quench is many orders of magnitude faster than any real melt's, and the glass has no hydrogen or pores, so a deposited film may be denser or lighter. This composition may crystallise, unmix or lose nitrogen when it is really melted.", "check_against_measurements": "None of these values has been checked against measurements.", "atoms_in_the_cell": {"N": 12, "O": 39, "Sc": 2, "Si": 27}, "shows_crystalline_order": false, "formation_energy_ev_per_atom": -2.445, "r2scan_gap_ev": 3.983, "hse06_gap_ev": 5.11, "relaxation": {"converged": true, "steps": 6, "energy_change_ev": -0.103, "largest_force_left_ev_per_angstrom": 0.036}, "structure_from_the_learned_potential": {"cubic_cell_side_angstrom": 10.218, "positions_angstrom": {"N": [[7.066, 0.116, 4.596], [6.25, 2.003, 7.67], [0.648, 7.14, 3.386], [5.587, 1.421, 2.475], [5.715, 7.99, 3.332], [6.966, 8.689, 8.032], [5.679, 4.651, 8.976], [0.333, 1.313, 0.188], [0.15, 9.744, 1.959], [0.598, 3.268, 8.01], [3.687, 10.028, 4.155], [6.521, 2.986, 0.286]], "O": [[8.667, 6.736, 8.942], [2.835, 3.436, 2.982], [1.968, 3.292, 0.225], [9.59, 6.48, 1.089], [6.136, 5.693, 1.457], [4.021, 7.25, 1.185], [1.776, 4.93, 4.913], [5.643, 2.351, 4.993], [9.252, 4.945, 3.24], [2.606, 1.09, 1.985], [6.177, 0.381, 9.98], [1.209, 7.224, 6.042], [10.205, 9.271, 4.764], [4.014, 1.13, 6.631], [8.412, 8.351, 3.098], [0.351, 2.875, 3.736], [1.502, 5.207, 1.9], [2.151, 9.296, 0.244], [2.296, 2.087, 5.125], [3.253, 7.205, 4.34], [8.158, 3.701, 8.135], [4.952, 8.5, 5.951], [1.904, 9.824, 6.316], [9.726, 8.743, 7.358], [7.415, 7.891, 5.518], [5.833, 6.245, 6.901], [3.347, 5.8, 7.816], [0.862, 6.053, 9.001], [4.085, 4.352, 1.021], [6.487, 8.094, 0.574], [4.464, 8.732, 9.246], [9.698, 4.177, 0.011], [8.018, 0.907, 1.391], [8.88, 9.339, 9.788], [4.504, 3.877, 6.676], [7.855, 2.668, 3.685], [9.015, 1.461, 6.889], [9.223, 3.84, 5.732], [4.344, 9.635, 1.502]], "Sc": [[7.376, 0.494, 6.693], [1.561, 5.189, 7.457]], "Si": [[9.306, 0.21, 0.728], [6.597, 1.598, 3.905], [4.807, 5.19, 7.63], [6.713, 3.242, 8.75], [0.639, 8.807, 6.177], [5.588, 4.472, 0.47], [1.458, 0.307, 1.124], [6.246, 7.765, 6.645], [5.622, 7.241, 1.701], [9.332, 3.02, 7.191], [8.667, 8.312, 8.543], [4.375, 8.411, 4.398], [1.833, 3.338, 4.224], [6.521, 1.428, 0.982], [1.761, 6.617, 4.584], [5.082, 2.364, 6.524], [9.735, 5.801, 9.827], [2.59, 4.071, 1.491], [2.931, 0.631, 5.535], [4.059, 0.549, 2.607], [3.621, 8.659, 0.435], [10.007, 8.663, 3.249], [0.533, 2.963, 9.717], [0.09, 5.871, 2.388], [7.168, 8.703, 4.079], [9.137, 3.563, 4.112], [6.048, 9.048, 9.528]]}}, "structure_relaxed_by_dft": {"cubic_cell_side_angstrom": 10.218, "positions_angstrom": {"N": [[7.055, 0.129, 4.608], [6.267, 2.038, 7.632], [0.63, 7.121, 3.379], [5.593, 1.411, 2.466], [5.708, 7.997, 3.327], [6.967, 8.683, 8.032], [5.683, 4.656, 8.964], [0.333, 1.302, 0.177], [0.138, 9.729, 1.953], [0.614, 3.296, 8.011], [3.699, 10.035, 4.153], [6.516, 2.993, 0.281]], "O": [[8.684, 6.728, 8.945], [2.857, 3.408, 2.959], [1.984, 3.264, 0.216], [9.587, 6.486, 1.083], [6.145, 5.695, 1.451], [4.028, 7.247, 1.168], [1.785, 4.93, 4.889], [5.611, 2.351, 4.987], [9.227, 4.943, 3.241], [2.6, 1.051, 1.993], [6.184, 0.384, 9.974], [1.202, 7.21, 6.035], [10.209, 9.252, 4.759], [4.006, 1.13, 6.635], [8.395, 8.364, 3.098], [0.348, 2.89, 3.73], [1.476, 5.166, 1.9], [2.153, 9.268, 0.266], [2.295, 2.092, 5.111], [3.225, 7.236, 4.335], [8.188, 3.692, 8.184], [4.954, 8.486, 5.947], [1.902, 9.823, 6.306], [9.737, 8.732, 7.364], [7.421, 7.903, 5.521], [5.833, 6.233, 6.886], [3.361, 5.835, 7.866], [0.886, 6.054, 9.034], [4.067, 4.385, 0.985], [6.48, 8.095, 0.581], [4.475, 8.738, 9.252], [9.715, 4.168, 0.044], [8.027, 0.938, 1.38], [8.862, 9.348, 9.781], [4.461, 3.883, 6.686], [7.857, 2.661, 3.726], [9.007, 1.477, 6.913], [9.238, 3.85, 5.745], [4.376, 9.634, 1.485]], "Sc": [[7.391, 0.508, 6.72], [1.583, 5.201, 7.488]], "Si": [[9.302, 0.209, 0.735], [6.582, 1.609, 3.915], [4.797, 5.196, 7.63], [6.717, 3.256, 8.743], [0.64, 8.796, 6.171], [5.585, 4.483, 0.458], [1.452, 0.298, 1.118], [6.247, 7.751, 6.639], [5.619, 7.235, 1.7], [9.345, 3.039, 7.202], [8.669, 8.299, 8.551], [4.371, 8.413, 4.4], [1.831, 3.334, 4.192], [6.521, 1.442, 0.973], [1.749, 6.606, 4.575], [5.059, 2.38, 6.52], [9.747, 5.782, 9.838], [2.59, 4.058, 1.48], [2.929, 0.639, 5.533], [4.068, 0.539, 2.59], [3.632, 8.658, 0.432], [9.995, 8.647, 3.247], [0.546, 2.962, 9.711], [0.072, 5.841, 2.381], [7.158, 8.726, 4.085], [9.136, 3.57, 4.128], [6.053, 9.05, 9.542]]}}, "run_times": ["a learned potential's quench at 7 K/ps in LAMMPS, 4 melts to a run, 4 runs (399 to 402 atoms): 4,401 to 5,748 s each on 4 vCPUs (AMD EPYC).", "a learned potential's quench of 6 small cells in LAMMPS (80 atoms): 212 s on 4 vCPUs (AMD EPYC).", "r²SCAN relaxation, 6 runs (78 to 80 atoms): 26 to 52 s each on 16 vCPUs (Intel Xeon).", "r²SCAN single point, 6 runs (78 to 80 atoms): 6 to 13 s each on 16 vCPUs (Intel Xeon).", "HSE06 single point, 6 runs (78 to 80 atoms): 13 to 38 s each on 16 vCPUs (Intel Xeon)."]}